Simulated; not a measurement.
{"reaction": "Mo((CH3)3CN)2Cl2 + Al(CH3)3 → Mo((CH3)3CN)2(CH3)Cl + Al(CH3)2Cl", "what": "Exchange of ligands in the gas: Cl on Mo changes places with CH3 on the Al of Al(CH3)3.", "abbreviations": {"(CH3)3CN": "tert-butylimido, bound by N"}, "about": "One reaction of two uncharged molecules in the gas. The first is a precursor for atomic layer or chemical vapour deposition, a fragment of one or the product of its earlier exchanges, and the other a co-reactant, etchant, by-product or radical that it may meet. Such reactions run where doses overlap, and are only analogues of those on a surface. The reaction was listed by rule, so the same pair may react faster in another way, and its molecules may never have been made. Each is taken as a monomer, though some, such as BH3 and many of Al's, dimerise. Formulas show which atoms are joined, and no multiple bonds.", "method": {"program": "PySCF 2.15.1, in Gaussian basis sets with density fitting. Elements beyond Kr have scalar-relativistic core potentials, and lighter ones no relativity.", "search": "The learned potential OrbMol-v2 searched each molecule's shapes, conformers and spins. It sought the path from random guesses with the bonds half made, and by drawing the free molecules together, and followed each saddle down on both sides. Isomers of one complex are taken to interconvert freely.", "structures": "The lowest few forms of each molecule and the lowest path's saddles were relaxed in ωB97X-D3(BJ), in def2-TZVP with def2-SVP on C and H. So were that path's intermediates, and the reactants' complex and the deepest one where the potential binds them by over 34 kJ/mol, in one whole spin. That functional also gave the harmonic vibrations (by finite differences), the dipoles, the Mayer bond orders and the Hirshfeld charges, whose free atoms are spherical, spin-restricted Hartree–Fock ones.", "energies": "Single points on those structures in def2-TZVPD, with no counterpoise correction. ωB97M-V is the main method, and each molecule has the spin that is lowest in it. Open shells are unrestricted, and so is a singlet saddle, pair's complex or molecule with a partly filled d shell, where ωB97X-D3(BJ) finds that lower. Those states were tested for stability only in that functional, from which the others start. The d⁰ molecules of Cr, Ru and Os were tested too, unless a doubt says otherwise, but are taken as open shells only where all four functionals prefer that by 8 kJ/mol or more, since exact exchange favours it. Other singlet molecules are restricted and untested. r²SCAN has no exact exchange, and usually puts barriers too low. Spin–orbit coupling is left out, but for the levels of free O, OH and halogen atoms, which are from separate first-order PBE0 runs in our DFT code.", "thermal_terms": "Ideal gases at 1 bar, of rigid rotors with unscaled harmonic vibrations, each in one conformer. The entropy of modes under about 100 cm⁻¹ is damped by Grimme's formula. All the methods share these terms.", "rates": "Transition-state theory from the free reactants over each saddle, with Eckart's tunnelling. That is in series with their meeting, as hard spheres 5 Å across, and with the products' parting, by detailed balance with such a meeting (or for a single product, with its falling apart at kT/h). They're forward rates, in the limit of high pressure, with any complex in a steady state. An error of 10 kJ/mol changes one eightfold at 300 °C. The shared entropies' error can be tenfold too, and isn't in the spread."}, "known_errors": ["Against measurements on small molecules, ωB97M-V missed three of our five marks. Its reaction enthalpies are off by 7 kJ/mol on average (8%) in 27 cases with no transition metal, which passed, and by 20 (24%) in 14 with one, which missed. Its 16 rates of abstraction are off threefold on average, which passed. Its 12 other rates are off twentyfold, and their changes between like cases by 106%, which missed. The worst are its only two of transition metals: Ti(NMe2)4 with NH3 is ten million times too slow, for no known reason, and Fe(CO)4 with H2, which changes spin, 20,000 times too fast. Its 20 activation energies are off by 7 kJ/mol (42%), which missed. In that order CCSD(T), which lacks that Ti case, is off by 6%, 16%, elevenfold, eightfold and 21%. Four more cases have no calculated rate. Nearly all the rates are of silanes and germanes, and none is of Mo, W, Ru, Rh or Ir, nor of an exchange between centres, a silylation, an addition to an oxo or a transfer of O.", "In 47 random cases with a rate, most of them small, a separate search from other random starts gave one over ten times higher in 1 (2%), by 300,000 times, and over ten times lower in 2.", "DFT refines only the potential's lowest saddle for a stage, unless that fails. "], "molecules": {"Mo((CH3)3CN)2Cl2": {"spin": "singlet", "reacting_bonds": ["Mo–Cl 2.29 Å, order 0.93"], "charges_e": ["Mo +0.70"], "dipole_D": 4.98, "symmetry_number": 2}, "Al(CH3)3": {"spin": "singlet", "reacting_bonds": ["Al–C 1.96 Å, order 1.05"], "dipole_D": 0.01, "symmetry_number": 6}, "Mo((CH3)3CN)2(CH3)Cl": {"spin": "singlet", "reacting_bonds": ["Mo–C 2.11 Å, order 1.12"], "charges_e": ["Mo +0.70"], "dipole_D": 3.82, "symmetry_number": 1}, "Al(CH3)2Cl": {"spin": "singlet", "reacting_bonds": ["Al–Cl 2.11 Å, order 1.14"], "charges_e": ["Al +0.58"], "dipole_D": 2.18, "symmetry_number": 2}}, "reaction_enthalpy_at_298_K_kJ_mol": {"ωB97M-V": -38.4, "PW6B95-D3(BJ)": -33.2, "PBE0-D3(BJ)": -33.6, "r²SCAN-D4": -32.3, "range": "6.1 kJ/mol, 18% of their mean size", "signs": "agree"}, "of_which_zero_point_kJ_mol": 3.0, "reaction_entropy_at_298_K_J_mol_K": 7.3, "ωB97M-V_reaction_free_energy_at_1_bar_kJ_mol": {"100 °C": -41.5, "200 °C": -42.8, "300 °C": -44.2, "400 °C": -45.6}, "paths": [{"whole_spin": "singlet", "tries": 124, "path": "The lowest found. A lower one may exist.", "stages": [{"no_barrier": "On the potential the free reactants can fall together into the products' complex with no barrier. ωB97X-D3(BJ) single points at 20 places on that approach, from +6 to -68 kJ/mol over those molecules in their lowest spins, show none over 4 kJ/mol, though one between two of them wouldn't show, and that functional and basis tend to bind more than ωB97M-V does."}], "lowest_complexes_found": [{"what": "the products' complex", "enthalpy_over_the_free_reactants_at_298_K_kJ_mol": {"ωB97M-V": -153.0, "PW6B95-D3(BJ)": -152.1, "PBE0-D3(BJ)": -147.4, "r²SCAN-D4": -143.3, "range": "9.7 kJ/mol, 7% of their mean size", "signs": "agree"}, "entropy_at_298_K_J_mol_K": -214.6, "parting": ["Mo–Cl 2.61 Å, order 0.54", "Al–C 3.81 Å, order 0.00"], "forming": ["Mo–C 2.13 Å, order 1.16", "Al–Cl 2.26 Å, order 0.63"], "other_bonds_between_the_two": ["N–Al 1.97 Å, order 0.57"], "charge_on_the_first_reactants_atoms_e": 0.15}, {"what": "the reactants' complex", "enthalpy_over_the_free_reactants_at_298_K_kJ_mol": {"ωB97M-V": -83.7, "PW6B95-D3(BJ)": -88.2, "PBE0-D3(BJ)": -84.4, "r²SCAN-D4": -81.7, "range": "6.5 kJ/mol, 8% of their mean size", "signs": "agree"}, "entropy_at_298_K_J_mol_K": -216.7, "parting": ["Mo–Cl 2.33 Å, order 1.06", "Al–C 2.08 Å, order 0.64"], "forming": ["Mo–C 2.46 Å, order 0.49", "Al–Cl 3.74 Å, order 0.00"], "other_bonds_between_the_two": ["Mo–H 2.35 Å, order 0.13", "N–Al 1.99 Å, order 0.47"], "charge_on_the_first_reactants_atoms_e": 0.16}]}], "rates": {"no_saddle": "The methods enter only by the reaction's free energy, so their agreement says nothing of the rate's error.", "°C": [100, 200, 300, 400], "log10_rate_constant_cm3_per_molecule_and_s": {"hard spheres": [-9.5, -9.5, -9.4, -9.4]}, "ωB97M-V_log10_chance_per_collision": [0.0, 0.0, 0.0, 0.0], "ωB97M-V_limited_at_300_°C_by": "the reactants' meeting, so this is only a ceiling, and the need to line up can make the real rate far lower"}, "run_times": ["search over shapes, conformers and spins, with the learned potential OrbMol-v2, 2 runs (31 to 34 atoms): 95 to 140 s each on 16 vCPUs (AMD EPYC, Intel Xeon).", "ωB97X-D3(BJ) relaxations and vibrations, and single points in four functionals, in PySCF, 2 runs (31 to 34 atoms): 3,933 to 4,214 s each on 16 vCPUs (AMD EPYC).", "search over shapes, conformers and spins, with the learned potential OrbMol-v2, 2 runs (10 to 13 atoms): 26 to 28 s each on 4 vCPUs (AMD EPYC).", "ωB97X-D3(BJ) relaxations and vibrations, and single points in four functionals, in PySCF, 2 runs (10 to 13 atoms): 141 to 320 s each on 4 vCPUs (AMD EPYC).", "search for a reaction's path, with the learned potential OrbMol-v2 (44 atoms): 2,128 s on 16 vCPUs (Intel Xeon).", "ωB97X-D3(BJ) single points along a path, in PySCF (44 atoms): 1,483 s on 32 vCPUs (AMD EPYC).", "ωB97X-D3(BJ) relaxation of a complex, its vibrations, and single points in four functionals, in PySCF, 2 runs (44 atoms): 18,046 to 26,683 s each on 32 vCPUs (AMD EPYC)."]}